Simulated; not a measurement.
{"series": "Local modes of Al_Ga–v_Ga in wurtzite GaN, by charge", "what_changes": "the charge", "about": "These values are gathered from the members' own records, and the series may have further members that aren't given here. A pair of members is compared in the methods that have both. The methods disagree on it if two put it in opposite orders, each by more than any stated margin, and it's otherwise too close to tell if one is within that margin. Signs are counted likewise. A percentage is null where the mean size is within the margin. Agreement between methods doesn't show that they're right.", "quantities": [{"quantity": "the harmonic wavenumber of the highest local vibrational mode of the defect's light atoms and their neighbours, in cm⁻¹", "methods_and_checks": ["Plane-wave PAW DFT in VASP, by finite displacements, in cells of 64 to 224 sites. Each method relaxes the defect itself, on one fixed lattice. A mode counts as local only outside the host's phonon bands, so a defect with none may still vibrate faster than one whose mode lies in a gap between them. Another method's value is for the mode that is highest in r²SCAN, though it may not be that method's own highest. It's r²SCAN's value times their ratio, which may be from a smaller cell or fewer k-points. A small v is a vacancy. For modes of heavier atoms, r²SCAN passed a check against 45 measured lines in semiconductors, with none in an oxide. It found no mode for one. Its harmonic values of the rest were 2.0% off on average and 9% at worst, and its changes between defects in one host were 8% off, with the right sign in 269 of the 270 that were over 3%. HSE06 was about 2% off, and PBEsol and RPBE 3 to 4% too low."], "members": [{"member": "-3", "note": "In r²SCAN it lies 16% above the host's phonon bands. The light atom with the largest share is Al (19%), which is nearest to N at 1.80 Å and N at 1.90 Å.", "r²SCAN": 860.0, "HSE06": 862.0, "PBEsol": 836.0, "RPBE": 843.0}, {"member": "-2", "note": "In r²SCAN it lies 14% above the host's phonon bands. The light atom with the largest share is Al (18%), which is nearest to N at 1.80 Å and N at 1.90 Å.", "r²SCAN": 845.0, "HSE06": 851.0}, {"member": "-1", "note": "In r²SCAN it lies 12% above the host's phonon bands. The light atom with the largest share is Al (18%), which is nearest to N at 1.81 Å and N at 1.90 Å.", "r²SCAN": 829.0, "HSE06": 836.0, "RPBE": 799.0}], "agreement": {"margin": 10.0, "all methods": {"on_each_member's_sign": {"agree": 3, "disagree": 0}, "on_each_pair's_order": {"agree": 3, "disagree": 0}}, "HSE06 against r²SCAN": {"on_each_member's_sign": {"agree": 3, "disagree": 0}, "on_each_pair's_order": {"agree": 3, "disagree": 0}, "mean_difference": 5.0, "mean_absolute_difference_as_percent_of_the_mean_size": 0.6, "mean_absolute_difference_in_changes_between_members_as_percent_of_their_mean_size": 16.1}, "RPBE against r²SCAN": {"on_each_member's_sign": {"agree": 2, "disagree": 0}, "on_each_pair's_order": {"agree": 1, "disagree": 0}, "mean_difference": -23.5, "mean_absolute_difference_as_percent_of_the_mean_size": 2.8, "mean_absolute_difference_in_changes_between_members_as_percent_of_their_mean_size": 41.9}}}]}